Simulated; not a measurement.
{"material": "Pnma MoGe₂(001) on F-43m AlSb(110)", "family": "metals on semiconductors and insulators", "design": {"substrate": "AlSb", "film": "MoGe2", "fit": 1}, "method": "One abrupt interface between two stoichiometric slabs in vacuum, at 0 K, with the film strained to the substrate. Indices are on the axes of each space group's standard setting. Each crystal was relaxed beforehand in r²SCAN+rVV10 in VASP. The learned potential PET-MAD ranked its faces and endings, and with D3 chose the arrangement, and but for magnetic metals and some other magnets set the film's thinning and inner displacements and each slab's far face, which DFT holds as they are. r²SCAN+rVV10 in our DFT code (PAW, 480 eV, dipole correction) relaxed up to 6 Å on each side of the interface, and the same atoms of each slab alone, for up to three pairs of endings. The values are those of the pair with the highest work of separation less the cost of its two cuts, which is the potential's less what the bare slabs gain in DFT. Band edges are those of the unstrained bulk crystals in HSE06, plus any spin–orbit shift from r²SCAN in VASP, lined up by the atoms' potentials in each slab's middle, and followed to the interface along any field there.", "check_against_measurements": {"summary": "The barriers were compared with published measurements on 249 pairs, whatever face was measured and with a pair's two barriers related by its measured gap, and were 0.45 eV off for electrons and 0.53 for holes (root mean square), with the largest misses on wide gaps. Their differences between two substrates under one metal beat predicting none, though for electrons only narrowly without the gaps of over 5 eV, but those between two metals on one substrate didn't: they were 0.44 eV off against 0.38, though 70% of those measured at 0.2 eV or more had the right sign. The works were compared with those of 62 pairs, mostly from liquid drops on ceramics or glass and then raised by 28% (the median by which the solid metals' calculated surface energies exceed their liquids' measured surface tensions), and were 0.76 J/m² too high on average, most of all on nitrides, SiC and diamond, and their differences were worse than predicting none (1.04 against 0.54 J/m²). The dipole is unchecked. Where two metals' barriers were calculated to differ by 0.65 eV or more, the measured difference was typically a third of that, so a ranking of metals is the calculation's, and may not hold in real contacts. The 25 electron barriers that were calculated at 0.6 eV or less, with 1.5 eV or more for holes, were 0.5 eV too low on average. About a fifth of the library was added after this comparison: most of its magnets, ordered alloys and semimetals, every crystal of over 24 atoms, and those with Pr, Nd or a noble gas. Eleven electron barriers with those metals, seven of them Cr's, were then 0.77 eV off, or 0.43 without Cr on BN, which was 2.2 eV too low. Three more were stopped unfinished.", "properties": {"electron barrier": {"bar": "missed, with an error in a change of substrate of 0.63 eV, against a bar of 0.40 and 1.31 for predicting no change", "least_change_taken_as_resolved": "0.65 eV"}, "hole barrier": {"bar": "missed, with an error in a change of substrate of 0.80 eV, against a bar of 0.40 and 1.71 for predicting no change", "least_change_taken_as_resolved": "0.8 eV"}}, "failed": {"a barrier's change between two metals on one substrate": "an error of 0.44 eV, against a bar of 0.40 and 0.38 for predicting no change", "work of separation": "an error in a change of 1.04 J/m², against a bar of 0.45 and 0.54 for predicting no change"}}, "known_limit": "Against measurements of liquid metals on crystals with a gap, this method's works of separation did worse than predicting no change. They are those of ideal, clean faces, and can be many times the measured ones, above all on diamond, SiC and nitrides. Our DFT code often warns that a k-mesh, which is shifted off Γ, lacks the crystal's symmetry. For 107 bulk crystals with that warning, the HSE06 gaps were within 0.1 eV of VASP's. Its effect on the slabs is untested.", "warnings": ["Nothing tests how far the two crystals would react in time, or whether this interface could be grown. Other faces, endings or oxygen contents can give very different values."], "caution": "Some of these results are doubtful; see the notes after them.", "substrate": {"formula": "AlSb", "space_group": "F-43m", "lattice_lengths_A": [6.165, 6.165, 6.165], "face": "(110)", "cells_in_the_ending": 1, "outer_planes_before_relaxing": "AlSb, AlSb at 2.2 Å", "on_the_relaxed_bare_face": "each element's outermost atom lies at a depth of 0.0 Å for Sb and 0.8 Å for Al", "hse06_gap_eV": 1.55, "r2scan_rvv10_gap_without_spin_orbit_coupling_eV": 1.45, "spin_orbit_coupling_included": true, "bare_ionisation_energy_eV": 5.07, "bare_electron_affinity_eV": 3.51}, "film": {"formula": "MoGe2", "space_group": "Pnma", "lattice_lengths_A": [6.334, 3.451, 8.56], "face": "(001)", "cells_in_the_ending": 1, "outer_planes_before_relaxing": "Ge, Mo at 0.3 Å, Mo at 1.7 Å, Ge at 2.0 Å", "on_the_relaxed_bare_face": "each element's outermost atom lies at a depth of 0.0 Å for Ge and 0.3 Å for Mo", "note": "The lattice lengths are the unstrained crystal's, and the bare levels the strained film's.", "bare_work_function_eV": 4.3}, "fit": "5 cells of MoGe₂(001) on 4 of AlSb(110), with [100] along [001], in 107.5 Å² and 178 atoms; the film is strained by +1.1% and −2.7% in the plane and +0.5% along its normal", "values": {"electron_barrier_eV": 0.83, "hole_barrier_eV": 0.72, "work_of_separation_J_per_m2": 2.12, "shortest_distance_across_A": 2.59, "interface_dipole_eV": -0.05}, "standard_errors": {}, "definitions": {"electron_barrier_eV": "The substrate's conduction edge less the Fermi level.", "hole_barrier_eV": "The Fermi level less the substrate's valence edge.", "work_of_separation_J_per_m2": "The energy to part the interface into two relaxed slabs, with the film still strained.", "shortest_distance_across_A": "The shortest distance between an atom of the substrate and one of the film.", "interface_dipole_eV": "How far joining raises the film's levels against the substrate's, from where a common vacuum level puts them."}, "search": ["the learned potential PET-MAD, with D3's dispersion, relaxed 32 placings of 2 pairs of endings, and has a work of separation of 2.19 J/m² for this one", "AlSb ends, before relaxing and in one cell of its face, in AlSb, AlSb at 2.2 Å", "MoGe₂ ends, before relaxing and in one cell of its face, in Ge, Mo at 0.3 Å, Mo at 1.7 Å, Ge at 2.0 Å"], "other_endings": ["in the same DFT with MoGe₂ ending in Ge, Ge at 0.7 Å, Ge at 1.5 Å, Mo at 1.8 Å, which ranks 0.76 J/m² behind: electron barrier 0.97 eV, hole barrier 0.58 eV, dipole +0.83 eV and work of separation 1.39 J/m², with a bare work function of 5.31 eV for MoGe₂ and Ge–Al nearest across (its joined cell's furthest atom, of Al, moved 0.68 Å)"], "bonding": "shortest distance across 2.59 Å (Ge–Al, the film's atom first); contacts within 1.17 times their covalent radii and 0.7 Å of both atoms' shortest: Ge–Al 4.7 per nm² at 2.59–2.72 Å, Mo–Sb 7.4 per nm² at 2.64–2.86 Å, Mo–Al 9.3 per nm² at 2.67–3.07 Å, Ge–Sb 3.7 per nm² at 2.90–2.93 Å", "structure": {"cell_A": [[0.0, 6.165, 0.0], [-17.438, 0.0, 0.0], [0.0, 0.0, 50.4]], "symbols": "Al Sb Al Sb Al Sb Al Sb Al Sb Al Sb Al Sb Al Sb Al Sb Al Sb Al Sb Al Sb Al Sb Al Sb Al Sb Al Sb Al Sb Al Sb Al Sb Al Sb Al Sb Al Sb Al Sb Al Sb Al Sb Al Sb Al Sb Al Sb Al Sb Al Sb Al Sb Al Sb Al Sb Al Sb Al Sb Al Sb Al Sb Al Sb Al Sb Al Sb Al Sb Al Sb Al Sb Al Sb Ge Ge Ge Mo Mo Ge Ge Ge Ge Mo Mo Ge Ge Ge Ge Mo Mo Ge Ge Ge Ge Mo Mo Ge Ge Ge Ge Mo Mo Ge Ge Ge Ge Mo Mo Ge Ge Ge Ge Mo Mo Ge Ge Ge Ge Mo Mo Ge Ge Ge Ge Mo Mo Ge Ge Ge Ge Mo Mo Ge Ge Ge Ge Mo Mo Ge Ge Ge Ge Mo Mo Ge Ge Ge Ge Mo Mo Ge Ge Ge Ge Mo Mo Ge Ge Ge Ge Mo Mo Ge", "substrate_atoms": 88, "positions_from_the_learned_potential_A": [[-13.08, 0.49, 8.25], [-10.9, 1.73, 7.44], [-10.9, 3.06, 9.77], [-13.08, 4.61, 9.9], [-13.08, 0.02, 12.06], [-10.9, 1.57, 12.02], [-10.9, 3.08, 14.22], [-13.08, 4.62, 14.22], [-13.08, 0.0, 16.4], [-10.9, 1.54, 16.4], [-10.9, 3.08, 18.58], [-13.08, 4.62, 18.58], [-13.08, 0.0, 20.76], [-10.9, 1.54, 20.76], [-10.9, 3.08, 22.94], [-13.08, 4.62, 22.94], [-13.08, 6.09, 25.25], [-10.95, 1.57, 25.18], [-10.86, 3.09, 27.41], [-13.08, 4.68, 27.64], [-13.07, 0.07, 30.11], [-9.95, 1.14, 29.09], [-8.73, 0.49, 8.25], [-6.54, 1.73, 7.44], [-6.54, 3.06, 9.77], [-8.72, 4.61, 9.9], [-8.72, 0.02, 12.06], [-6.54, 1.57, 12.02], [-6.54, 3.08, 14.22], [-8.72, 4.62, 14.22], [-8.72, 0.0, 16.4], [-6.54, 1.54, 16.4], [-6.54, 3.08, 18.58], [-8.72, 4.62, 18.58], [-8.72, 0.0, 20.76], [-6.54, 1.54, 20.76], [-6.54, 3.08, 22.94], [-8.72, 4.62, 22.94], [-8.79, 6.16, 25.14], [-6.57, 1.43, 24.96], [-6.48, 3.07, 26.97], [-8.64, 4.57, 27.31], [-7.84, 5.56, 29.72], [-6.18, 1.38, 28.97], [-4.37, 0.49, 8.25], [-2.18, 1.73, 7.44], [-2.18, 3.06, 9.77], [-4.36, 4.61, 9.9], [-4.36, 0.02, 12.06], [-2.18, 1.57, 12.02], [-2.18, 3.08, 14.22], [-4.36, 4.62, 14.22], [-4.36, 0.0, 16.4], [-2.18, 1.54, 16.4], [-2.18, 3.08, 18.58], [-4.36, 4.62, 18.58], [-4.36, 0.0, 20.76], [-2.18, 1.54, 20.76], [-2.18, 3.08, 22.94], [-4.36, 4.62, 22.94], [-4.36, 0.0, 25.07], [-2.15, 1.43, 24.95], [-2.24, 3.07, 26.96], [-4.36, 4.6, 27.2], [-4.34, 5.58, 29.71], [-2.51, 1.38, 28.97], [-0.01, 0.49, 8.25], [-15.26, 1.73, 7.44], [-15.26, 3.06, 9.77], [-17.44, 4.61, 9.9], [-0.0, 0.02, 12.06], [-15.26, 1.57, 12.02], [-15.26, 3.08, 14.22], [-17.44, 4.62, 14.22], [0.0, 0.0, 16.4], [-15.26, 1.54, 16.4], [-15.26, 3.08, 18.58], [0.0, 4.62, 18.58], [-17.44, 0.0, 20.76], [-15.26, 1.54, 20.76], [-15.26, 3.08, 22.94], [-17.44, 4.62, 22.94], [-17.36, 6.15, 25.14], [-15.2, 1.57, 25.17], [-15.3, 3.09, 27.41], [-0.08, 4.56, 27.31], [-0.85, 5.56, 29.72], [-16.18, 1.13, 29.09], [-6.09, 4.36, 42.96], [-7.83, 2.62, 42.22], [-6.09, 0.68, 41.2], [-7.83, 4.94, 40.94], [-7.83, 1.89, 39.66], [-6.09, 3.85, 39.33], [-7.83, 5.67, 38.49], [-6.09, 1.21, 37.82], [-7.83, 3.05, 37.01], [-6.09, 4.99, 36.67], [-6.09, 1.91, 35.34], [-7.83, 6.13, 35.0], [-6.1, 4.28, 34.17], [-7.84, 2.58, 33.51], [-6.11, 0.75, 32.61], [-7.87, 4.96, 32.36], [-7.94, 1.9, 31.04], [-6.13, 3.82, 30.76], [-9.57, 4.36, 42.96], [-11.32, 2.62, 42.22], [-9.58, 0.68, 41.2], [-11.32, 4.94, 40.94], [-11.32, 1.89, 39.66], [-9.58, 3.85, 39.33], [-11.32, 5.67, 38.49], [-9.58, 1.21, 37.82], [-11.32, 3.05, 37.01], [-9.58, 4.99, 36.67], [-9.58, 1.91, 35.35], [-11.32, 6.12, 35.02], [-9.58, 4.29, 34.19], [-11.31, 2.61, 33.56], [-9.64, 0.75, 32.66], [-11.37, 4.97, 32.37], [-11.42, 1.93, 31.13], [-9.65, 3.8, 30.87], [-13.06, 4.36, 42.96], [-14.8, 2.62, 42.22], [-13.07, 0.68, 41.2], [-14.81, 4.94, 40.94], [-14.81, 1.89, 39.66], [-13.06, 3.85, 39.33], [-14.81, 5.67, 38.49], [-13.06, 1.21, 37.82], [-14.81, 3.05, 37.01], [-13.07, 4.99, 36.67], [-13.07, 1.91, 35.37], [-14.81, 6.12, 35.02], [-13.07, 4.28, 34.21], [-14.83, 2.61, 33.57], [-13.07, 0.77, 32.8], [-14.77, 4.97, 32.38], [-14.72, 1.93, 31.13], [-13.07, 3.76, 30.83], [-16.55, 4.36, 42.96], [-0.85, 2.62, 42.22], [-16.55, 0.68, 41.2], [-0.86, 4.94, 40.94], [-0.86, 1.89, 39.66], [-16.55, 3.85, 39.33], [-0.86, 5.67, 38.49], [-16.55, 1.21, 37.82], [-0.86, 3.05, 37.01], [-16.55, 4.99, 36.67], [-16.56, 1.91, 35.35], [-0.86, 6.13, 35.0], [-16.55, 4.29, 34.19], [-0.85, 2.58, 33.51], [-16.5, 0.75, 32.66], [-0.83, 4.96, 32.36], [-0.76, 1.9, 31.04], [-16.48, 3.8, 30.88], [-2.6, 4.36, 42.96], [-4.34, 2.62, 42.22], [-2.6, 0.68, 41.2], [-4.35, 4.94, 40.94], [-4.35, 1.89, 39.66], [-2.6, 3.85, 39.33], [-4.35, 5.67, 38.49], [-2.6, 1.21, 37.82], [-4.35, 3.05, 37.01], [-2.6, 4.99, 36.67], [-2.6, 1.91, 35.34], [-4.35, 6.12, 34.98], [-2.6, 4.28, 34.17], [-4.35, 2.58, 33.5], [-2.58, 0.75, 32.6], [-4.35, 4.96, 32.34], [-4.35, 1.91, 31.01], [-2.57, 3.82, 30.76]], "relaxed_positions_A": [[-13.08, 0.49, 8.25], [-10.9, 1.73, 7.44], [-10.9, 3.06, 9.77], [-13.08, 4.61, 9.9], [-13.08, 0.02, 12.06], [-10.9, 1.57, 12.02], [-10.9, 3.08, 14.22], [-13.08, 4.62, 14.22], [-13.08, 0.0, 16.4], [-10.9, 1.54, 16.4], [-10.9, 3.08, 18.58], [-13.08, 4.62, 18.58], [-13.08, 0.0, 20.76], [-10.9, 1.54, 20.76], [-10.9, 3.08, 22.94], [-13.08, 4.62, 22.94], [-13.08, 6.1, 25.23], [-10.94, 1.57, 25.14], [-10.88, 3.16, 27.3], [-13.07, 4.72, 27.63], [-13.07, -0.05, 30.17], [-9.94, 1.38, 29.11], [-8.73, 0.49, 8.25], [-6.54, 1.73, 7.44], [-6.54, 3.06, 9.77], [-8.72, 4.61, 9.9], [-8.72, 0.02, 12.06], [-6.54, 1.57, 12.02], [-6.54, 3.08, 14.22], [-8.72, 4.62, 14.22], [-8.72, 0.0, 16.4], [-6.54, 1.54, 16.4], [-6.54, 3.08, 18.58], [-8.72, 4.62, 18.58], [-8.72, 0.0, 20.76], [-6.54, 1.54, 20.76], [-6.54, 3.08, 22.94], [-8.72, 4.62, 22.94], [-8.76, 6.19, 25.13], [-6.56, 1.5, 25.0], [-6.51, 3.16, 27.02], [-8.66, 4.67, 27.35], [-7.84, 5.52, 29.8], [-6.19, 1.47, 29.04], [-4.37, 0.49, 8.25], [-2.18, 1.73, 7.44], [-2.18, 3.06, 9.77], [-4.36, 4.61, 9.9], [-4.36, 0.02, 12.06], [-2.18, 1.57, 12.02], [-2.18, 3.08, 14.22], [-4.36, 4.62, 14.22], [-4.36, 0.0, 16.4], [-2.18, 1.54, 16.4], [-2.18, 3.08, 18.58], [-4.36, 4.62, 18.58], [-4.36, 0.0, 20.76], [-2.18, 1.54, 20.76], [-2.18, 3.08, 22.94], [-4.36, 4.62, 22.94], [-4.36, 0.03, 25.07], [-2.16, 1.49, 25.0], [-2.2, 3.15, 27.02], [-4.36, 4.67, 27.23], [-4.35, 5.53, 29.78], [-2.52, 1.47, 29.04], [-0.01, 0.49, 8.25], [-15.26, 1.73, 7.44], [-15.26, 3.06, 9.77], [-17.44, 4.61, 9.9], [-0.0, 0.02, 12.06], [-15.26, 1.57, 12.02], [-15.26, 3.08, 14.22], [-17.44, 4.62, 14.22], [0.0, 0.0, 16.4], [-15.26, 1.54, 16.4], [-15.26, 3.08, 18.58], [0.0, 4.62, 18.58], [-17.44, 0.0, 20.76], [-15.26, 1.54, 20.76], [-15.26, 3.08, 22.94], [-17.44, 4.62, 22.94], [-17.39, 6.19, 25.13], [-15.21, 1.57, 25.14], [-15.27, 3.16, 27.31], [-0.05, 4.67, 27.34], [-0.87, 5.52, 29.8], [-16.2, 1.38, 29.11], [-6.09, 4.27, 43.02], [-7.83, 2.52, 42.29], [-6.09, 0.59, 41.26], [-7.84, 4.85, 41.0], [-7.84, 1.8, 39.72], [-6.09, 3.75, 39.39], [-7.84, 5.58, 38.55], [-6.09, 1.11, 37.88], [-7.84, 2.95, 37.07], [-6.09, 4.89, 36.73], [-6.09, 1.81, 35.38], [-7.83, 6.04, 35.06], [-6.1, 4.21, 34.23], [-7.85, 2.51, 33.57], [-6.11, 0.67, 32.74], [-7.87, 4.91, 32.41], [-7.94, 1.77, 31.12], [-6.13, 3.76, 30.82], [-9.58, 4.27, 43.02], [-11.32, 2.52, 42.29], [-9.58, 0.59, 41.26], [-11.32, 4.85, 41.0], [-11.32, 1.8, 39.72], [-9.58, 3.75, 39.39], [-11.32, 5.58, 38.55], [-9.58, 1.11, 37.88], [-11.33, 2.95, 37.07], [-9.58, 4.89, 36.73], [-9.58, 1.81, 35.4], [-11.32, 6.03, 35.09], [-9.58, 4.22, 34.25], [-11.31, 2.53, 33.64], [-9.64, 0.66, 32.8], [-11.38, 4.89, 32.42], [-11.45, 1.78, 31.24], [-9.65, 3.65, 30.95], [-13.06, 4.27, 43.02], [-14.81, 2.52, 42.29], [-13.07, 0.59, 41.26], [-14.81, 4.85, 41.0], [-14.81, 1.8, 39.72], [-13.07, 3.75, 39.39], [-14.81, 5.58, 38.55], [-13.07, 1.11, 37.88], [-14.81, 2.95, 37.07], [-13.07, 4.89, 36.73], [-13.07, 1.81, 35.42], [-14.82, 6.03, 35.09], [-13.07, 4.21, 34.27], [-14.83, 2.53, 33.64], [-13.07, 0.66, 32.94], [-14.76, 4.89, 32.42], [-14.69, 1.77, 31.24], [-13.07, 3.63, 30.89], [-16.55, 4.27, 43.02], [-0.86, 2.52, 42.29], [-16.56, 0.59, 41.26], [-0.86, 4.85, 41.0], [-0.86, 1.8, 39.72], [-16.55, 3.75, 39.39], [-0.86, 5.58, 38.55], [-16.56, 1.11, 37.88], [-0.86, 2.95, 37.07], [-16.56, 4.89, 36.73], [-16.56, 1.81, 35.4], [-0.87, 6.04, 35.06], [-16.56, 4.22, 34.25], [-0.86, 2.51, 33.57], [-16.5, 0.66, 32.8], [-0.84, 4.91, 32.41], [-0.76, 1.77, 31.12], [-16.49, 3.64, 30.94], [-2.6, 4.27, 43.02], [-4.35, 2.52, 42.29], [-2.61, 0.59, 41.26], [-4.35, 4.85, 41.0], [-4.35, 1.8, 39.72], [-2.6, 3.75, 39.39], [-4.35, 5.58, 38.55], [-2.6, 1.11, 37.88], [-4.35, 2.95, 37.07], [-2.61, 4.89, 36.73], [-2.61, 1.81, 35.38], [-4.35, 6.03, 35.04], [-2.6, 4.21, 34.23], [-4.35, 2.51, 33.55], [-2.59, 0.67, 32.74], [-4.35, 4.91, 32.4], [-4.35, 1.8, 31.09], [-2.58, 3.76, 30.82]], "largest_force_eV_per_A": 0.046}, "notes_on_the_results": {"warnings": ["The crystals have begun to react or mix, and the values include that. These atoms have lost at least half of their shortest bonds to their own crystal, and are bonded to the other: 1 Al of AlSb (from Sb to Ge).", "Alone, the slab of MoGe₂ has rearranged, moving an atom of Ge by 1.5 Å. Its bare levels are that slab's, and the work is measured against it."]}, "run_times": ["structure search with the learned potential PET-MAD and D3 (178 atoms): 559 s on 16 vCPUs (AMD EPYC).", "r²SCAN+rVV10 potentials and edges of a bulk crystal in our DFT code (2 atoms): 8 s on 16 vCPUs (AMD EPYC).", "HSE06 band edges of a bulk crystal in our DFT code (2 atoms): 15 s on 16 vCPUs (AMD EPYC).", "r²SCAN+rVV10 relaxation of a slab in our DFT code, 5 runs (88 to 178 atoms): 145 to 2,646 s each on 16 vCPUs (Intel Xeon).", "r²SCAN+rVV10 single point of a slab in our DFT code, 2 runs (178 atoms): 300 to 334 s each on 60 vCPUs (Intel Xeon).", "r²SCAN+rVV10 single point of a slab in our DFT code, 3 runs (88 to 90 atoms): 145 to 176 s each on 16 vCPUs (Intel Xeon)."]}